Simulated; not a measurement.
{"series": "Reactions of TiH(CH3)Cp2 in the gas: exchange at Ti–CH3", "what_changes": "the other molecule", "about": "These values are gathered from the members' own records, and the series may have further members that aren't given here. A pair of members is compared in the methods that have both. The methods disagree on it if two put it in opposite orders, each by more than any stated margin, and it's otherwise too close to tell if one is within that margin. Signs are counted likewise. A percentage is null where the mean size is within the margin. Agreement between methods doesn't show that they're right.", "quantities": [{"quantity": "the reaction's enthalpy at 298 K, in kJ/mol", "methods_and_checks": ["Single points in def2-TZVPD in PySCF, on ωB97X-D3(BJ) structures (or in a few cases ωB97X-V's) that the learned potential OrbMol-v2 proposed, with harmonic thermal terms. Each is one reaction of free molecules in the gas, which was listed by rule, and the pair may react faster in another way. Against measurements on small molecules, ωB97M-V missed three of our five marks. Its reaction enthalpies are off by 7 kJ/mol on average (8%) in 27 cases with no transition metal, which passed, and by 20 (24%) in 14 with one, which missed. Its 16 rates of abstraction are off threefold on average, which passed. Its 12 other rates are off twentyfold, and their changes between like cases by 106%, which missed. The worst are its only two of transition metals: Ti(NMe2)4 with NH3 is ten million times too slow, for no known reason, and Fe(CO)4 with H2, which changes spin, 20,000 times too fast. Its 20 activation energies are off by 7 kJ/mol (42%), which missed. In that order CCSD(T), which lacks that Ti case, is off by 6%, 16%, elevenfold, eightfold and 21%. Four more cases have no calculated rate. Nearly all the rates are of silanes and germanes, and none is of Mo, W, Ru, Rh or Ir, nor of an exchange between centres, a silylation, an addition to an oxo or a transfer of O."], "members": [{"member": "TiH(CH3)Cp2 + H2 → TiH2Cp2 + CH4 (Cp is cyclopentadienyl, C5H5)", "note": "Its own record has doubts.", "ωB97M-V": -45.2, "PW6B95-D3(BJ)": -41.7, "PBE0-D3(BJ)": -46.3, "r²SCAN-D4": -37.3}, {"member": "TiH(CH3)Cp2 + SiH4 → TiH2Cp2 + SiH3CH3 (Cp is cyclopentadienyl, C5H5)", "ωB97M-V": -28.5, "PW6B95-D3(BJ)": -23.1, "PBE0-D3(BJ)": -29.5, "r²SCAN-D4": -22.5}], "agreement": {"margin": 4.0, "all methods": {"on_each_member's_sign": {"agree": 2, "disagree": 0}, "on_each_pair's_order": {"agree": 1, "disagree": 0}}, "PW6B95-D3(BJ) against ωB97M-V": {"on_each_member's_sign": {"agree": 2, "disagree": 0}, "on_each_pair's_order": {"agree": 1, "disagree": 0}, "mean_difference": 4.45, "mean_absolute_difference_as_percent_of_the_mean_size": 12.1, "mean_absolute_difference_in_changes_between_members_as_percent_of_their_mean_size": 11.4}, "PBE0-D3(BJ) against ωB97M-V": {"on_each_member's_sign": {"agree": 2, "disagree": 0}, "on_each_pair's_order": {"agree": 1, "disagree": 0}, "mean_difference": -1.05, "mean_absolute_difference_as_percent_of_the_mean_size": 2.8, "mean_absolute_difference_in_changes_between_members_as_percent_of_their_mean_size": 0.6}, "r²SCAN-D4 against ωB97M-V": {"on_each_member's_sign": {"agree": 2, "disagree": 0}, "on_each_pair's_order": {"agree": 1, "disagree": 0}, "mean_difference": 6.95, "mean_absolute_difference_as_percent_of_the_mean_size": 18.9, "mean_absolute_difference_in_changes_between_members_as_percent_of_their_mean_size": 11.4}}}, {"quantity": "the enthalpy of the fastest path's highest saddle over the free reactants at 298 K, in kJ/mol", "methods_and_checks": ["Single points in def2-TZVPD in PySCF, on ωB97X-D3(BJ) structures (or in a few cases ωB97X-V's) that the learned potential OrbMol-v2 proposed, with harmonic thermal terms. Each is one reaction of free molecules in the gas, which was listed by rule, and the pair may react faster in another way. Against measurements on small molecules, ωB97M-V missed three of our five marks. Its reaction enthalpies are off by 7 kJ/mol on average (8%) in 27 cases with no transition metal, which passed, and by 20 (24%) in 14 with one, which missed. Its 16 rates of abstraction are off threefold on average, which passed. Its 12 other rates are off twentyfold, and their changes between like cases by 106%, which missed. The worst are its only two of transition metals: Ti(NMe2)4 with NH3 is ten million times too slow, for no known reason, and Fe(CO)4 with H2, which changes spin, 20,000 times too fast. Its 20 activation energies are off by 7 kJ/mol (42%), which missed. In that order CCSD(T), which lacks that Ti case, is off by 6%, 16%, elevenfold, eightfold and 21%. Four more cases have no calculated rate. Nearly all the rates are of silanes and germanes, and none is of Mo, W, Ru, Rh or Ir, nor of an exchange between centres, a silylation, an addition to an oxo or a transfer of O."], "members": [{"member": "TiH(CH3)Cp2 + H2 → TiH2Cp2 + CH4 (Cp is cyclopentadienyl, C5H5)", "note": "Its own record has doubts.", "ωB97M-V": 43.7, "PW6B95-D3(BJ)": 33.3, "PBE0-D3(BJ)": 19.6, "r²SCAN-D4": 23.3}, {"member": "TiH(CH3)Cp2 + SiH4 → TiH2Cp2 + SiH3CH3 (Cp is cyclopentadienyl, C5H5)", "ωB97M-V": 69.2, "PW6B95-D3(BJ)": 48.4, "PBE0-D3(BJ)": 40.8, "r²SCAN-D4": 50.6}], "agreement": {"margin": 4.0, "all methods": {"on_each_member's_sign": {"agree": 2, "disagree": 0}, "on_each_pair's_order": {"agree": 1, "disagree": 0}}, "PW6B95-D3(BJ) against ωB97M-V": {"on_each_member's_sign": {"agree": 2, "disagree": 0}, "on_each_pair's_order": {"agree": 1, "disagree": 0}, "mean_difference": -15.6, "mean_absolute_difference_as_percent_of_the_mean_size": 27.6, "mean_absolute_difference_in_changes_between_members_as_percent_of_their_mean_size": 40.8}, "PBE0-D3(BJ) against ωB97M-V": {"on_each_member's_sign": {"agree": 2, "disagree": 0}, "on_each_pair's_order": {"agree": 1, "disagree": 0}, "mean_difference": -26.3, "mean_absolute_difference_as_percent_of_the_mean_size": 46.5, "mean_absolute_difference_in_changes_between_members_as_percent_of_their_mean_size": 16.9}, "r²SCAN-D4 against ωB97M-V": {"on_each_member's_sign": {"agree": 2, "disagree": 0}, "on_each_pair's_order": {"agree": 1, "disagree": 0}, "mean_difference": -19.5, "mean_absolute_difference_as_percent_of_the_mean_size": 34.5, "mean_absolute_difference_in_changes_between_members_as_percent_of_their_mean_size": 7.1}}}]}